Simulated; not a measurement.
{"series": "Core-level shifts of Re in bulk 2H-WSe₂", "what_changes": "its site, its partner and the charge", "about": "These values are gathered from the members' own records, and the series may have further members that aren't given here. A pair of members is compared in the methods that have both. The methods disagree on it if two put it in opposite orders, each by more than any stated margin, and it's otherwise too close to tell if one is within that margin. Signs are counted likewise. A percentage is null where the mean size is within the margin. Agreement between methods doesn't show that they're right.", "quantities": [{"quantity": "its Re 4f shift, against the line of Re_W(+1) in the same crystal, in eV", "methods_and_checks": ["Each is a ΔSCF shift in VASP, with a whole core hole, on r²SCAN's structure in a cell of 120 sites, and is positive for a higher binding energy. A small v is a vacancy. This method missed its lab check: r²SCAN's shifts of hosts' atoms were a mean 56% off those measured for the same bonds at surfaces, at interfaces and in films, mostly too large at charged defects and too small at neutral ones, and its shifts of guests were 89% off. That of Si–H in silicon had the wrong sign, and no metal's line was checked. Re's PAW file holds its 5s shell frozen. It wasn't tested, but in our tests on gas molecules such files made Hf's, Ta's and Pt's 4f shifts 20, 16 and 3% larger than all-electron ΔSCF's in PySCF."], "members": [{"member": "Cl_Se–Re_W(0)", "note": "The Re has 5 Se at 2.44 to 2.51 Å and 1 Cl at 3.15 Å.", "r²SCAN": -1.38, "PBEsol": -1.3}, {"member": "N_Se–Re_W(0)", "note": "The Re has 1 N at 2.03 Å and 5 Se at 2.51 to 2.53 Å.", "r²SCAN": -0.24, "HSE06": -0.23, "PBEsol": -0.23}, {"member": "P_Se–Re_W(0)", "note": "The Re has 1 P at 2.42 Å and 5 Se at 2.50 to 2.51 Å.", "r²SCAN": -0.55, "HSE06": -0.56, "PBEsol": -0.53}, {"member": "Re_W(-1)", "note": "The Re has 6 Se at 2.46 to 2.55 Å and 2 W at 3.01 to 3.02 Å.", "r²SCAN": -1.47, "PBEsol": -1.35}, {"member": "Re_W–H_i(0)", "note": "The Re has 6 Se at 2.44 to 2.58 Å and 2 W at 2.97 to 2.99 Å.", "r²SCAN": -1.25, "HSE06": -1.3, "PBEsol": -1.18}, {"member": "Re_W–v_Se(+1)", "note": "The Re has 5 Se at 2.47 to 2.51 Å and 2 W at 3.07 Å. With the hole the lowest empty level lies only 0.18 eV in r²SCAN and 0.16 eV in PBEsol above the highest filled one, at this k-point. So some charge may have fallen towards that hole, or another final state may lie close by, and this shift is less sure.", "r²SCAN": -0.18, "HSE06": -0.13, "PBEsol": -0.18}, {"member": "Re_W–v_Se(-1)", "note": "The Re has 5 Se at 2.47 to 2.50 Å.", "r²SCAN": -1.67, "HSE06": -1.74, "PBEsol": -1.6}], "agreement": {"margin": 0.1, "all methods": {"on_each_member's_sign": {"agree": 7, "disagree": 0}, "on_each_pair's_order": {"agree": 19, "disagree": 0, "too_close_to_tell": 2}}, "PBEsol against r²SCAN": {"on_each_member's_sign": {"agree": 7, "disagree": 0}, "on_each_pair's_order": {"agree": 19, "disagree": 0, "too_close_to_tell": 2}, "mean_difference": 0.0529, "mean_absolute_difference_as_percent_of_the_mean_size": 5.5, "mean_absolute_difference_in_changes_between_members_as_percent_of_their_mean_size": 7.1}, "HSE06 against r²SCAN": {"on_each_member's_sign": {"agree": 5, "disagree": 0}, "on_each_pair's_order": {"agree": 9, "disagree": 0, "too_close_to_tell": 1}, "mean_difference": -0.014, "mean_absolute_difference_as_percent_of_the_mean_size": 4.9, "mean_absolute_difference_in_changes_between_members_as_percent_of_their_mean_size": 7.5}}}]}